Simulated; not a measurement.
{"series": "Local modes of Ba_Hf–H_i in monoclinic HfO₂, by charge", "what_changes": "the charge", "about": "These values are gathered from the members' own records, and the series may have further members that aren't given here. A pair of members is compared in the methods that have both. The methods disagree on it if two put it in opposite orders, each by more than any stated margin, and it's otherwise too close to tell if one is within that margin. Signs are counted likewise. A percentage is null where the mean size is within the margin. Agreement between methods doesn't show that they're right.", "quantities": [{"quantity": "the harmonic wavenumber of the highest local vibrational mode of the defect's light atoms and their neighbours, in cm⁻¹", "methods_and_checks": ["Plane-wave PAW DFT in VASP, by finite displacements, in cells of 64 to 224 sites. Each method relaxes the defect itself, on one fixed lattice. A mode counts as local only outside the host's phonon bands, so a defect with none may still vibrate faster than one whose mode lies in a gap between them. Another method's value is for the mode that is highest in r²SCAN, though it may not be that method's own highest. It's r²SCAN's value times their ratio, which may be from a smaller cell or fewer k-points. A small v is a vacancy. For modes of H, r²SCAN passed a check against 43 measured lines, mostly stretches, in Si, Ge, III–V and II–VI compounds and oxides. Taking the anharmonic fundamental where one is given, it was 3.3% off on average and 12% at worst, and its changes between defects in one host were 15% off, with the right sign in all 61 that were over 3%. Ten of those stretches have only a harmonic value, which was 5% too high on average. With the same anharmonic shifts, HSE06 was about 4% off (mostly too high), PBEsol 6% (mostly too low) and RPBE 3%."], "members": [{"member": "-3", "note": "In r²SCAN it lies 63% above the host's phonon bands. The light atom with the largest share is H (97%), which is nearest to Hf at 2.03 Å and Hf at 2.16 Å. It's sensitive to the cell's size.", "r²SCAN": 1334.0, "PBEsol": 1287.0, "RPBE": 1323.0}, {"member": "-1", "note": "In r²SCAN it lies 332% above the host's phonon bands. The light atom with the largest share is H (94%), which is nearest to O at 0.97 Å and Hf at 2.40 Å.", "r²SCAN": 3547.0, "HSE06": 3577.0, "PBEsol": 3327.0, "RPBE": 3488.0}], "agreement": {"margin": 10.0, "all methods": {"on_each_member's_sign": {"agree": 2, "disagree": 0}, "on_each_pair's_order": {"agree": 1, "disagree": 0}}, "PBEsol against r²SCAN": {"on_each_member's_sign": {"agree": 2, "disagree": 0}, "on_each_pair's_order": {"agree": 1, "disagree": 0}, "mean_difference": -134.0, "mean_absolute_difference_as_percent_of_the_mean_size": 5.5, "mean_absolute_difference_in_changes_between_members_as_percent_of_their_mean_size": 7.8}, "RPBE against r²SCAN": {"on_each_member's_sign": {"agree": 2, "disagree": 0}, "on_each_pair's_order": {"agree": 1, "disagree": 0}, "mean_difference": -35.0, "mean_absolute_difference_as_percent_of_the_mean_size": 1.4, "mean_absolute_difference_in_changes_between_members_as_percent_of_their_mean_size": 2.2}}}]}